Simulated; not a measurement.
{"formula": "Ca2Ga2Sn2O9", "space_group": "Pbcn", "property": "elastic stiffness", "method": {"name": "r²SCAN, from the stresses under strains of about 1% with the atoms relaxed, at 0 K", "program": "dft", "known_error": "In our tests of r²SCAN on semiconductors and insulators without moments, the bulk modulus was typically 6% from the measured one (167 crystals), and the shear modulus 4%, mostly too high (57)."}, "notes": ["The constants are the independent ones, in Voigt's notation, with x along a and y in the plane of a and b.", "The first three moduli are a polycrystal's, as Hill's means of Reuss's and Voigt's bounds, and they give the sound speeds and the Debye temperature. The hydrostatic bulk modulus is a single crystal's, in the limit of zero pressure. The minimum conductivity is Cahill's estimate of what vibrations alone would carry in the same solid fully disordered, at high temperature, and isn't the crystal's.", "An elastically stable crystal can still have unstable vibrations.", "The values leave out spin–orbit coupling.", "The remaining notes are on the crystal's structure and ground state.", "The gap in r²SCAN is typically 20 to 30% too narrow, by our tests."], "structure": {"cell": {"a": 8.975, "b": 5.558, "c": 15.225}, "sites": [["Ca", "8d", 0.0693, 0.1359, 0.1481], ["Ga", "8d", 0.1525, 0.3101, 0.5262], ["Sn", "8d", 0.1557, 0.3636, 0.8324], ["O", "4c", 0, 0.4788, 0.25], ["O", "8d", 0.0237, 0.2143, 0.9251], ["O", "8d", 0.1582, 0.3115, 0.4048], ["O", "8d", 0.1679, 0.0348, 0.7722], ["O", "8d", 0.2232, 0.4159, 0.0768]], "relaxed_in": "r²SCAN", "starting_structure": "a guess, made by putting other elements into another crystal's structure, and relaxing or resizing it with learned potentials"}, "values": {"bulk_modulus_GPa": 127, "shear_modulus_GPa": 59.4, "young_modulus_GPa": 154, "poisson_ratio": 0.3, "elastically_stable": true, "elastic_constants_GPa": {"C11": 195, "C12": 82.8, "C13": 103, "C22": 254, "C23": 80.2, "C33": 170, "C44": 43.7, "C55": 71.2, "C66": 77.2}, "density_g_per_cm3": 5.26, "hydrostatic_bulk_modulus_GPa": 126, "bulk_modulus_bounds_GPa": [126, 128], "shear_modulus_bounds_GPa": [56.8, 62.0], "universal_anisotropy_index": 0.47, "bulk_over_shear_modulus": 2.14, "young_moduli_along_x_y_z_GPa": [127, 208, 110], "linear_compressibilities_along_x_y_z_per_TPa": [2.45, 2.05, 3.43], "longitudinal_sound_speed_km_per_s": 6.26, "transverse_sound_speed_km_per_s": 3.36, "mean_sound_speed_km_per_s": 3.75, "debye_temperature_K": 479, "minimum_lattice_thermal_conductivity_W_per_m_K": 1.3}, "ground_state": {"method": "r²SCAN", "program": "dft", "energy_above_hull_meV_per_atom": 0, "magnetic_order": "none"}, "run_times": {"this_property": ["r²SCAN relaxation in a fixed cell for the elastic constants, 7 runs (60 atoms, 24 k-points): from 27 s (1 step) to 1.8 min (5 steps) on 16 vCPUs (Intel Xeon), summing to 7.2 min."]}}